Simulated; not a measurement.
{"subject": "Segregation of Al to the Σ3 (112)[1-10] symmetric tilt boundary of Mo (bcc)", "series": ["Guests at the Σ3 (112)[1-10] symmetric tilt boundary of Mo (bcc), in which the guest changes", "Al at the grain boundaries of Mo (bcc), in which the boundary changes", "Al at the Σ3 (112)[1-10] symmetric tilt boundary of bcc metals, in which the host changes"], "method": "Plane-wave PAW r²SCAN, at a cutoff of 450 eV, with no spin–orbit coupling, zero-point energy or entropy. The periodic cell has 120 sites and one guest for every 0.73 nm² of the boundary, 8.9 Å from its images. Its size is fixed, and its second boundary, whose atoms are held, is 12.9 Å away. The learned potential PET-MAD proposed forms at the boundary from 18 starts. r²SCAN relaxed 3 of those forms, mostly the likeliest to be lowest. The perfect crystal, in a cell of 128 sites, was searched likewise. The starts had the guest both on sites and in holes, and an atom that it replaces goes to the perfect crystal. A guest beside a vacancy wasn't tried, and a large one may lie lower there. Relaxations ran to 0.015 eV/Å, looser than the program's default, on 6 k-points with a Gaussian smearing of 0.25 eV. Each energy is a single point on 30 k-points, at a smearing of 0.15 eV, with a search for lower electronic states, extrapolated to no smearing. In those the program solves a few k-points and interpolates to the rest, which isn't its default, and the search's trials take a coarser mesh. The other cells' meshes are about as dense. The other methods are such single points on r²SCAN's lowest structures, scaled to their own volume of Mo: PBEsol (300 eV, lengths × 0.9932) and RPBE (300 eV, lengths × 1.008). Neighbours are an element's atoms up to 1.25 times as far as its nearest. A segregation energy is a form's energy less that of the guest's lowest form in the perfect crystal, so a negative one means that the boundary binds it. Whether the guest would dissolve or precipitate isn't tested.", "known_errors": "In our tests on 14 cases in metals, twice the area moved the lowest segregation energy by 0.04 eV on average (6% of the mean size, and at most 0.20 eV), and the change in the work of separation by 0.05 eV on average (5% of the mean size, and at most 0.39 eV). Harder searches on other potentials found a form over 0.05 eV lower, in the bulk or at the boundary, in none of 40 random cases, and on the faces in 1 of 40.", "lab_check": "This sort missed its lab check, of segregation energies in metals. Differences between guests' enthalpies in one metal were off by 0.43 eV, or 139% of their measured size. The median of three of our higher-energy boundaries stood for a polycrystal. Ours is the lowest site's energy at 0 K, while a measurement is made hot, and averages over many sites.", "clean_boundary": {"method": "r²SCAN", "crystal": "bcc", "sigma": 3, "disorientation_deg": 60.0, "energy_J_m2": 0.627, "excess_volume_A": 0.07, "work_of_separation_J_m2": 5.64, "roomiest_hole_radius_A": 1.95, "roomiest_hole_radius_in_the_bulk_A": 1.76, "repeat_in_coincidence_cells": 1, "found_by": "A search of 3,682 trials on interatomic potentials, ranked by the learned PET-MAD, varied the grains' slide, the boundary's number of atoms and its repeat, at the crystal's composition. r²SCAN relaxed the lowest candidates, and this is the lowest of those that ended soundly, or the simplest that ties with it."}, "in_the_perfect_crystal": [{"form": "in place of Mo", "r²SCAN": {"site_without_the_guest": {"neighbours": "14 Mo at a mean 2.91 Å", "Voronoi_volume_A3": 15.6}, "guest_to_neighbours_A": {"Mo": [2.76, 2.76, 2.76, 2.76, 2.76, 2.76, 2.76, 2.76, 3.11, 3.11, 3.11, 3.11, 3.11, 3.11]}, "guest_Voronoi_volume_A3": 15.9, "largest_move_of_the_host_A": 0.04, "guest_Bader_charge_e": 1.03}}], "at_the_boundary": [{"form": "in place of Mo, 1.4 Å from the plane", "such_places_per_nm2": 16.45, "r²SCAN": {"site_without_the_guest": {"neighbours": "13 Mo at a mean 2.89 Å", "Voronoi_volume_A3": 15.9}, "guest_to_neighbours_A": {"Mo": [2.7, 2.72, 2.72, 2.72, 2.75, 2.78, 2.82, 2.82, 3.03, 3.11, 3.11, 3.11, 3.11]}, "guest_Voronoi_volume_A3": 16.0, "largest_move_of_the_host_A": 0.09, "guest_Bader_charge_e": 1.0, "segregation_energy_eV": -0.03}}, {"form": "in place of Mo, on the plane (the roomiest site)", "such_places_per_nm2": 8.22, "r²SCAN": {"site_without_the_guest": {"neighbours": "14 Mo at a mean 2.94 Å", "Voronoi_volume_A3": 16.2}, "guest_to_neighbours_A": {"Mo": [2.75, 2.76, 2.76, 2.78, 2.79, 2.79, 2.8, 2.8, 3.11, 3.11, 3.11, 3.12, 3.19, 3.2]}, "guest_Voronoi_volume_A3": 16.3, "largest_move_of_the_host_A": 0.08, "guest_Bader_charge_e": 1.01, "segregation_energy_eV": 0.03}}, {"form": "in place of Mo, 2.6 Å from the plane (the tightest site)", "such_places_per_nm2": 16.45, "r²SCAN": {"site_without_the_guest": {"neighbours": "14 Mo at a mean 2.91 Å", "Voronoi_volume_A3": 15.6}, "guest_to_neighbours_A": {"Mo": [2.75, 2.75, 2.76, 2.76, 2.76, 2.77, 2.77, 2.78, 3.09, 3.09, 3.1, 3.1, 3.12, 3.14]}, "guest_Voronoi_volume_A3": 15.9, "largest_move_of_the_host_A": 0.07, "guest_Bader_charge_e": 0.97, "segregation_energy_eV": 0.12}}], "lowest_form": {"segregation_energy_eV": {"r²SCAN": -0.03, "PBEsol": 0.01, "RPBE": -0.02}, "agreement": "In r²SCAN, PBEsol and RPBE the value is within 0.05 eV of zero."}, "cohesion": {"method": "The cell is parted at the weakest cut that was found for the clean boundary (others may be as weak) by 13 Å of vacuum, with a dipole correction, and relaxed. The change in the work of separation is the guest's energy on the faces less that in its lowest form at the boundary (Rice and Wang's measure), so a positive one strengthens it and a negative one embrittles it. This is ideal brittle parting, with no plasticity, and it matters only as far as the guest gathers there. r²SCAN relaxed 3 of the potential's forms on the faces.", "lab_check": "This sort passed its lab check, of the sign of a guest's effect on cohesion in metals. Most of those measurements are loose, and the size of the change is unchecked.", "with_the_guest_in_its_lowest_form_on_or_just_under_either_face": {"form": "in place of Mo, in the outermost plane of a face", "r²SCAN": {"site_without_the_guest": {"neighbours": "8 Mo at a mean 2.80 Å"}, "guest_to_neighbours_A": {"Mo": [2.67, 2.73, 2.74, 2.78, 2.8, 3.01, 3.01, 3.08]}, "largest_move_of_the_host_A": 0.1, "guest_Bader_charge_e": 0.55, "change_in_work_function_eV": 0.06, "segregation_energy_eV": -0.82}, "change_in_work_of_separation_eV_per_guest": {"r²SCAN": -0.79, "PBEsol": -0.83, "RPBE": -0.71}, "at_this_coverage": {"r²SCAN": {"J_m2": -0.17, "percent_of_the_clean_work": -3.1}}, "agreement": "The methods agree on the sign. In r²SCAN, PBEsol and RPBE it lowers the work of separation of the boundary. They span 0.12 eV, or 14% of the largest."}, "with_the_guest_left_where_that_cut_finds_it": "the same form"}, "structure": {"about": "The lowest form at the boundary, relaxed in r²SCAN, in Å, from the guest outwards. The boundary is normal to z.", "cell": [[8.912, 0.0, 0.0], [4.456, 8.186, 0.0], [0.0, 0.0, 25.87]], "atoms": "Al 0.00 0.00 0.00; Mo 0.00 -0.11 2.70; Mo 0.00 -0.96 -2.54; Mo -2.25 0.88 -1.24; Mo 2.25 0.88 -1.24; Mo 0.00 2.75 0.03; Mo 0.00 -2.78 0.03; Mo 2.23 -1.01 1.40; Mo -2.24 -1.01 1.40; Mo 0.00 1.76 -2.47; Mo 2.20 1.72 1.36; Mo 2.19 -1.85 -1.20; Mo -2.21 1.72 1.36; Mo -2.19 -1.85 -1.20; Mo 0.00 2.64 2.74; Mo 0.00 -2.84 2.75; Mo -2.23 -0.04 -3.80; Mo 2.23 3.60 -1.23; Mo -2.23 3.60 -1.23; Mo 2.24 -0.04 -3.80; Mo -4.46 -0.03 0.01; Mo 0.00 -3.68 -2.51; Mo 2.23 -3.73 1.40; Mo -2.23 -3.73 1.40; Mo 2.22 0.81 4.00; Mo -2.23 0.81 3.99; Mo 2.23 -1.92 3.99; Mo -2.23 -1.92 3.99; Mo -2.22 2.69 -3.80; Mo 2.22 2.69 -3.80; Mo 0.00 0.86 -5.09; Mo -4.45 -0.95 -2.51; Mo -2.23 -2.77 -3.79; Mo 2.24 -2.77 -3.79; Mo 4.45 2.72 0.03; Mo -4.46 -0.10 2.73; Mo -4.46 -2.75 0.03; Mo 0.00 -0.99 5.26; Mo 0.00 -1.86 -5.08; Mo 4.46 1.79 -2.51; Mo 0.00 1.73 5.27; Mo 2.23 3.54 3.99; Mo -2.23 3.54 3.99; Mo 4.45 2.61 2.73; Mo -4.46 -2.82 2.74; Mo 0.00 3.58 -5.07; Mo -4.45 -3.65 -2.50; Mo 0.00 -3.73 5.28; Mo 4.46 0.86 -5.08; Mo -2.23 -0.97 -6.37; Mo 2.23 -0.97 -6.37; Mo 2.23 -0.08 6.56; Mo -2.23 -0.08 6.56; Mo -4.46 -0.99 5.27; Mo -2.22 1.76 -6.37; Mo 2.23 1.76 -6.37; Mo -4.45 -1.87 -5.08; Mo 4.46 1.73 5.27; Mo -2.23 2.64 6.56; Mo 2.23 2.64 6.56; Mo -2.22 -2.81 6.56; Mo 2.23 -2.81 6.56; Mo 0.00 -0.06 -7.65; Mo 4.46 3.59 -5.08; Mo -2.22 -3.69 -6.37; Mo 2.23 -3.69 -6.37; Mo -4.46 -3.72 5.28; Mo 0.00 0.82 7.84; Mo 0.00 -1.90 7.85; Mo 0.00 2.67 -7.65; Mo 0.00 -2.80 -7.66; Mo 0.00 3.55 7.84; Mo -4.45 -0.06 -7.65; Mo 4.46 0.83 7.85; Mo -4.45 -1.90 7.85; Mo 4.46 2.66 -7.65; Mo -2.22 0.86 -8.94; Mo 2.23 0.86 -8.94; Mo -4.45 -2.80 -7.65; Mo -2.22 -1.87 -8.94; Mo 2.23 -1.87 -8.94; Mo -2.23 -0.99 9.14; Mo 2.23 -0.99 9.14; Mo -2.23 1.74 9.14; Mo 2.23 1.74 9.14; Mo 4.46 3.55 7.84; Mo -2.22 3.58 -8.94; Mo 2.23 3.58 -8.94; Mo -2.23 -3.72 9.14; Mo 2.23 -3.72 9.14; Mo 0.01 -0.98 -10.20; Mo 0.01 1.75 -10.20; Mo 0.00 -0.08 10.42; Mo 0.00 2.64 10.42; Mo 0.00 -2.81 10.42; Mo 0.01 -3.71 -10.20; Mo -4.45 -0.98 -10.20; Mo 4.46 1.75 -10.20; Mo -4.45 -0.08 10.42; Mo 4.46 2.65 10.42; Mo -4.45 -2.81 10.42; Mo -4.45 -3.71 -10.20; Mo -2.22 -0.05 -11.55; Mo 2.23 -0.05 -11.55; Mo -2.22 0.84 11.70; Mo 2.23 0.85 11.70; Mo -2.22 -1.88 11.70; Mo 2.23 -1.88 11.70; Mo -2.22 2.68 -11.55; Mo 2.23 2.68 -11.55; Mo -2.22 -2.78 -11.55; Mo 2.23 -2.78 -11.55; Mo -2.22 3.57 11.70; Mo 2.23 3.57 11.70; Mo 0.01 -0.98 -12.91; Mo 0.01 1.75 -12.91; Mo 0.01 -3.71 -12.91; Mo -4.45 -0.98 -12.91; Mo 4.46 1.75 -12.91; Mo -4.45 -3.71 -12.91"}, "run_times": ["relaxations with the learned potential PET-MAD, which propose the guest's sites, 3 runs (120 to 128 atoms): 89 to 173 s each on 16 vCPUs (AMD EPYC).", "r²SCAN relaxation, 9 runs (120 to 129 atoms): 158 to 359 s each on 8 vCPUs (AMD EPYC).", "r²SCAN single point, with a search for lower electronic states, in the DFT code, 5 runs (120 to 128 atoms): 340 to 519 s each on 16 vCPUs (AMD EPYC).", "r²SCAN single point, with a search for lower electronic states, in the DFT code, 3 runs (120 to 128 atoms): 37 to 79 s each on one H200.", "PBEsol stresses of the perfect crystal, for its lattice, in the DFT code (1 atoms): 5 s on 16 vCPUs (AMD EPYC).", "PBEsol single point, with a search for lower electronic states, in the DFT code, 4 runs (120 to 128 atoms): 144 to 208 s each on 16 vCPUs (AMD EPYC).", "RPBE stresses of the perfect crystal, for its lattice, in the DFT code (1 atoms): 4 s on 16 vCPUs (AMD EPYC).", "RPBE single point, with a search for lower electronic states, in the DFT code, 4 runs (120 to 128 atoms): 100 to 302 s each on 16 vCPUs (AMD EPYC).", "r²SCAN relaxation, in which at least one calculation stopped for want of memory, 5 runs: 344 to 427 s each on 8 vCPUs (AMD EPYC).", "r²SCAN relaxation, 5 runs (120 to 121 atoms): 177 to 318 s each on 16 vCPUs (AMD EPYC).", "PBEsol single point, with a search for lower electronic states, in the DFT code, 2 runs (120 atoms): 26 to 33 s each on one H200.", "RPBE single point, with a search for lower electronic states, in the DFT code, 2 runs (120 atoms): 26 to 29 s each on one H200."]}